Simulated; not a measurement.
{"series": "Ordered monolayers: R = undec-10-enyl; bare NiAl(110); 4.33 molecules per nm²", "what_changes": "the head", "about": "These values are gathered from the members' own records, and the series may have further members that aren't given here. A pair of members is compared in the methods that have both. The methods disagree on it if two put it in opposite orders, each by more than any stated margin, and it's otherwise too close to tell if one is within that margin. Signs are counted likewise. A percentage is null where the mean size is within the margin. Agreement between methods doesn't show that they're right.", "quantities": [{"quantity": "the energy of the equation, per molecule, in eV", "methods_and_checks": ["Plane-wave PAW DFT in VASP 6.6.1, at 0 K with no vibrations. rev-vdW-DF2 relaxed the structures, and r²SCAN+rVV10, optB88-vdW and BEEF-vdW are single points on those. These calculations missed our marks against measured monolayers, as their changes of work function are off by 69 to 87%, mostly too negative, and their energies are unchecked. A second, harder search of 55 random layers found a packing over 0.1 eV lower for 3 of them, by up to 0.3 eV (16%). It moved their changes of work function, which depend strongly on the packing, by about 0.14 eV (12%) on average, and by up to 1.6 eV."], "members": [{"member": "R–COOH → RCOO* + ½ H₂", "rev-vdW-DF2": -2.36, "r²SCAN+rVV10": -2.34, "optB88-vdW": -2.87, "BEEF-vdW": -2.12}, {"member": "R–PO(OH)₂ → RPO₃H* + ½ H₂", "rev-vdW-DF2": -3.15, "r²SCAN+rVV10": -3.19, "optB88-vdW": -3.69, "BEEF-vdW": -2.82}, {"member": "R–SH → RS* + ½ H₂", "rev-vdW-DF2": -1.93, "r²SCAN+rVV10": -2.01, "optB88-vdW": -2.27, "BEEF-vdW": -1.35}], "agreement": {"margin": 0.1, "all methods": {"on_each_member's_sign": {"agree": 3, "disagree": 0}, "on_each_pair's_order": {"agree": 3, "disagree": 0}}, "r²SCAN+rVV10 against rev-vdW-DF2": {"on_each_member's_sign": {"agree": 3, "disagree": 0}, "on_each_pair's_order": {"agree": 3, "disagree": 0}, "mean_difference": -0.0333, "mean_absolute_difference_as_percent_of_the_mean_size": 1.9, "mean_absolute_difference_in_changes_between_members_as_percent_of_their_mean_size": 8.2}, "optB88-vdW against rev-vdW-DF2": {"on_each_member's_sign": {"agree": 3, "disagree": 0}, "on_each_pair's_order": {"agree": 3, "disagree": 0}, "mean_difference": -0.463, "mean_absolute_difference_as_percent_of_the_mean_size": 18.7, "mean_absolute_difference_in_changes_between_members_as_percent_of_their_mean_size": 16.4}, "BEEF-vdW against rev-vdW-DF2": {"on_each_member's_sign": {"agree": 3, "disagree": 0}, "on_each_pair's_order": {"agree": 3, "disagree": 0}, "mean_difference": 0.383, "mean_absolute_difference_as_percent_of_the_mean_size": 15.5, "mean_absolute_difference_in_changes_between_members_as_percent_of_their_mean_size": 27.9}}}, {"quantity": "the change of work function, in eV", "methods_and_checks": ["Plane-wave PAW DFT in VASP 6.6.1, at 0 K with no vibrations. rev-vdW-DF2 relaxed the structures, and r²SCAN+rVV10, optB88-vdW and BEEF-vdW are single points on those. These calculations missed our marks against measured monolayers, as their changes of work function are off by 69 to 87%, mostly too negative, and their energies are unchecked. A second, harder search of 55 random layers found a packing over 0.1 eV lower for 3 of them, by up to 0.3 eV (16%). It moved their changes of work function, which depend strongly on the packing, by about 0.14 eV (12%) on average, and by up to 1.6 eV."], "members": [{"member": "R–COOH → RCOO* + ½ H₂", "rev-vdW-DF2": -1.48, "r²SCAN+rVV10": -1.63, "optB88-vdW": -1.46, "BEEF-vdW": -1.4}, {"member": "R–PO(OH)₂ → RPO₃H* + ½ H₂", "rev-vdW-DF2": -1.61, "r²SCAN+rVV10": -1.72, "optB88-vdW": -1.6, "BEEF-vdW": -1.57}, {"member": "R–SH → RS* + ½ H₂", "rev-vdW-DF2": -0.96, "r²SCAN+rVV10": -1.07, "optB88-vdW": -0.94, "BEEF-vdW": -0.88}], "agreement": {"margin": 0.3, "all methods": {"on_each_member's_sign": {"agree": 3, "disagree": 0}, "on_each_pair's_order": {"agree": 2, "disagree": 0, "too_close_to_tell": 1}}, "r²SCAN+rVV10 against rev-vdW-DF2": {"on_each_member's_sign": {"agree": 3, "disagree": 0}, "on_each_pair's_order": {"agree": 2, "disagree": 0, "too_close_to_tell": 1}, "mean_difference": -0.123, "mean_absolute_difference_as_percent_of_the_mean_size": 9.1, "mean_absolute_difference_in_changes_between_members_as_percent_of_their_mean_size": 6.2}, "optB88-vdW against rev-vdW-DF2": {"on_each_member's_sign": {"agree": 3, "disagree": 0}, "on_each_pair's_order": {"agree": 2, "disagree": 0, "too_close_to_tell": 1}, "mean_difference": 0.0167, "mean_absolute_difference_as_percent_of_the_mean_size": 1.2, "mean_absolute_difference_in_changes_between_members_as_percent_of_their_mean_size": 1.5}, "BEEF-vdW against rev-vdW-DF2": {"on_each_member's_sign": {"agree": 3, "disagree": 0}, "on_each_pair's_order": {"agree": 2, "disagree": 0, "too_close_to_tell": 1}, "mean_difference": 0.0667, "mean_absolute_difference_as_percent_of_the_mean_size": 4.9, "mean_absolute_difference_in_changes_between_members_as_percent_of_their_mean_size": 6.2}}}]}